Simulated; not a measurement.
{"interface": "coincidence interface of Al3Sc(111) with Si-terminated 3C-SiC(111)", "series": ["Clean interfaces of Al3Sc(111) with liners and caps", "Clean interfaces of conductors with Si-terminated 3C-SiC(111)"], "method": "Plane-wave PAW r²SCAN in our DFT code, at 0 K, with a smooth cutoff centred on 390 eV. The cell is a superlattice of 200 atoms and 116 Å², with no vacuum. The wire, Al3Sc, has its own lattice, and its partner is strained to fit. The atoms and the period were relaxed with 2×2 k-points in the plane and 0.25 eV of Gaussian smearing. The works are from single points with 4×4 k-points and 0.2 eV, extrapolated to no smearing, each with a search for lower electronic states, magnetic ones included. The superlattice's k-points are staggered along z on purpose, for which our DFT code can warn of an asymmetric mesh. A parted cell has 13 Å of vacuum and a dipole correction, and was shaken and relaxed, with the atoms at the superlattice's second interface held. No reconstruction of a bare face was searched for. r²SCAN+rVV10, PBEsol and RPBE are single points on those structures, scaled to their own volumes of Al3Sc.", "search": "The learned potentials PET-MAD-XS and PET-MAD proposed forms of a slab, in three independent searches. They made 84 relaxations and 176 short anneals, over translations of one crystal and over the number of Al3Sc formula units at the interface. DFT's low forms then had 8 anneals of 20 ps on another learned potential. The orientation and the partner's termination were chosen, and not searched. The interface was kept sharp, so mixing and reaction weren't tried. The wire's termination was chosen too, and it kept its formula, though a real interface may be richer in one of its elements. r²SCAN relaxed 13 of the forms. The lowest (on the finer mesh, where several were close), or a more symmetric one within 0.03 eV of it, was closed into the superlattice, whose second interface is as cut. That was relaxed again when shaken. Nothing there was over 0.05 eV lower.", "known_errors": "On the same structures of nine interfaces with small repeats and no magnetic metal, two of them with compound wires, VASP's r²SCAN (with rVV10 for one), on other k-points, gave works of separation within 0.05 J/m², and within 1.4%, of our DFT code's. In 12 interfaces with elemental wires that were drawn at random, and in five on SiO2, further anneals of twice the length, from another seed, found no form over 0.05 eV lower. No conductor's thickness was tested. A real liner is often amorphous, off its formula, oxidised or mixed with the wire, and a small cell has no widely spaced misfit dislocations.", "lab_check": "This sort missed its lab check, of works of adhesion. Differences between pairs were off by 1.35 J/m², or 143% of their measured size. Ours was the weakest of the one to three interfaces that we calculated for a pair. Those are at 0 K, and their bare faces can be far more reactive than real ones, while most measurements were made hot.", "doubts": ["The partner is strained by up to 4.1%, which a thick film wouldn't be.", "Some of these results are doubtful; see the notes after them."], "works": {"about": "The work of adhesion parts the two materials, and leaves a perfect face of Al3Sc. It's also the work of separation. The last work parts the wire itself, and leaves its 16 nearest atoms in the cell on the partner, in the nearest minimum.", "work_of_adhesion_J_m2": {"r²SCAN": 2.43, "r²SCAN+rVV10": 2.79, "PBEsol": 2.82, "RPBE": 2.15}, "work_of_parting_within_the_wire_J_m2": {"r²SCAN": 2.27, "r²SCAN+rVV10": 2.6, "PBEsol": 2.42, "RPBE": 1.88}, "with_a_thicker_partner": {"about": "The change in r²SCAN's work of adhesion, on the relaxations' mesh, when the partner's middle is repeated and both cells are relaxed again.", "changes": [{"partner_thickness_A": 17.9, "J_m2": 0.0, "percent": -0.1}]}, "weaker_cut_by_the_works_of_separation_and_of_parting": {"within the wire": ["r²SCAN", "r²SCAN+rVV10", "PBEsol", "RPBE"]}}, "r²SCAN": {"surface_cells_of_wire_and_partner": [4, 13], "angle_between_their_shortest_lattice_vectors_deg": 13.9, "wire_strain_percent": 0, "partner_principal_strains_percent": [4.1, 4.1], "wire_thickness_A": 14.0, "partner_thickness_A": 10.4, "wire_atoms_in_a_full_layer": 16, "wire_atoms_added_at_the_interface": 0, "wires_outer_layers": [{"atoms": 16, "spacing_from_the_partners_first_layer_A": 2.46}], "pairs_across_the_interface": {"Al-C": {"shortest_A": 3.12}, "Al-Si": {"shortest_A": 2.53, "within_2.78_A": {"pairs_per_nm2": 7.8, "mean_A": 2.61}}, "Sc-C": {"shortest_A": 3.06}, "Sc-Si": {"shortest_A": 2.69, "within_3.37_A": {"pairs_per_nm2": 6.1, "mean_A": 2.88}}}, "layers": {"the wire's first layer": {"Al": {"atoms": 12, "bader_charge_e": 0.0, "range_of_heights_A": 0.06}, "Sc": {"atoms": 4, "bader_charge_e": 1.31, "range_of_heights_A": 0.32}}, "the partner's first layer": {"Si": {"atoms": 13, "bader_charge_e": 1.62, "range_of_heights_A": 0.05}}, "the wire's middle": {"Al": {"atoms": 24, "bader_charge_e": -0.43}, "Sc": {"atoms": 8, "bader_charge_e": 1.27}}, "the partner's middle": {"C": {"atoms": 26, "bader_charge_e": -2.79}, "Si": {"atoms": 26, "bader_charge_e": 2.79}}}, "work_functions_of_the_bare_faces_eV": {"wire": 4.37}, "sum_of_the_sizes_of_the_atoms_moments_muB": {"joined": 0.0, "parted between the materials": 12.9, "parted within the wire": 0.0}, "with_more_or_fewer_of_the_wires_atoms": {"about": "These are on the relaxations' mesh, with atoms taken from or given to bulk Al3Sc. The search's slabs have only about 8 Å of the wire, with a free face, and could slide and rebuild.", "lowest_slab_found_by_atoms_added_eV": {"-4": 1.85, "0": 0.0, "+4": 6.26, "+12": 1.93, "+16": 0.19, "+20": 6.43}}}, "structure": {"about": "The superlattice's repeat, relaxed in r²SCAN, in Å. The interface is at z = 12.21, with the wire below it, and x is the wire's [10-1].", "cell": [[11.558, 0.0, 0.0], [-5.779, 10.01, 0.0], [-5.779, 3.337, 24.418]], "atoms": ["Al 5.041 1.482 1.453", "Al -0.760 6.436 1.453", "Al -5.128 8.983 1.453", "Al 0.628 8.982 1.465", "Al 2.142 1.411 1.465", "Al -3.617 6.508 1.465", "Sc 0.726 3.883 1.466", "Sc 3.477 8.972 1.466", "Sc 6.509 4.045 1.466", "Sc -2.209 8.970 1.493", "Al 2.099 6.422 1.522", "Al 3.624 3.965 1.522", "Al -0.740 1.418 1.522", "Al 7.854 1.465 1.522", "Al -2.181 4.008 1.522", "Al 4.989 6.514 1.522", "Sc 9.350 2.297 3.820", "Sc 0.665 7.297 3.829", "Sc 3.583 2.286 3.829", "Sc 6.464 7.318 3.829", "Al 2.106 9.805 3.847", "Al 0.691 2.280 3.847", "Al 7.915 4.816 3.847", "Al -0.755 9.807 3.852", "Al -3.660 9.811 3.852", "Al -2.211 7.293 3.852", "Al 6.464 2.305 3.857", "Al 5.007 9.803 3.857", "Al -0.759 4.793 3.857", "Al 3.557 7.295 3.871", "Al 5.016 4.815 3.871", "Al 2.138 4.791 3.871", "Al 7.898 3.125 6.185", "Al 3.579 10.636 6.185", "Al -0.766 3.140 6.185", "Al 6.448 5.635 6.223", "Al 2.131 8.124 6.223", "Al 2.134 3.141 6.223", "Al -0.762 8.126 6.228", "Al -3.663 8.140 6.228", "Al -2.201 10.645 6.228", "Al 5.025 8.137 6.231", "Al 5.011 3.123 6.231", "Al 0.676 5.642 6.231", "Sc 0.673 10.614 6.244", "Sc -2.225 5.653 6.244", "Sc -5.073 10.643 6.244", "Sc 3.571 5.634 6.274", "Al -2.242 3.976 8.521", "Al -0.738 1.487 8.521", "Al 7.913 1.428 8.521", "Sc -2.209 8.970 8.577", "Sc 6.439 3.915 8.581", "Sc 3.625 8.977 8.581", "Sc 0.648 4.009 8.581", "Al -5.078 8.989 8.624", "Al -0.790 6.475 8.624", "Al 5.022 1.436 8.624", "Al 5.025 6.470 8.639", "Al 2.119 6.475 8.639", "Al 3.568 3.956 8.639", "Al -3.701 6.474 8.646", "Al 0.700 8.926 8.646", "Al 2.155 1.501 8.646", "Sc -2.209 2.297 10.717", "Al -0.922 4.805 10.951", "Al -6.459 9.939 10.951", "Al 6.535 2.157 10.951", "Al -3.601 9.902 10.976", "Al -2.320 7.299 10.976", "Al -0.706 9.710 10.976", "Al 4.987 4.789 10.993", "Al 2.131 4.830 10.993", "Al 3.594 7.282 10.993", "Al 0.674 2.437 11.009", "Al -3.771 4.723 11.009", "Al 2.251 9.741 11.009", "Sc -5.143 7.395 11.042", "Sc 3.674 2.289 11.042", "Sc 0.622 7.217 11.042", "Si -2.209 2.297 13.408", "Si -3.467 7.646 13.429", "Si -0.432 8.542 13.429", "Si -2.726 10.722 13.429", "Si 1.819 6.133 13.443", "Si 4.014 3.867 13.443", "Si 4.879 6.901 13.443", "Si -1.274 5.353 13.447", "Si -5.809 9.969 13.447", "Si 0.457 11.588 13.447", "Si 0.888 3.030 13.457", "Si 2.657 9.259 13.457", "Si -4.391 4.612 13.457", "C 0.036 6.698 14.003", "C 4.416 2.040 14.003", "C -5.298 8.163 14.003", "C -2.209 8.970 14.065", "C 2.236 4.345 14.070", "C 3.122 7.434 14.070", "C 5.354 5.122 14.070", "C 0.888 9.792 14.081", "C -4.468 11.241 14.081", "C -3.046 5.878 14.081", "C -7.555 10.495 14.107", "C 7.564 2.828 14.107", "C -0.856 3.578 14.107", "Si 0.029 6.683 15.940", "Si -1.347 12.052 15.940", "Si -5.308 8.176 15.940", "Si -2.209 8.970 15.958", "Si -3.076 5.877 15.967", "Si -4.453 11.268 15.967", "Si 2.231 4.357 15.967", "Si 3.135 7.432 15.967", "Si 5.346 5.112 15.967", "Si 0.903 9.766 15.967", "Si -0.874 3.582 15.974", "Si -3.989 2.810 15.974", "Si -7.542 10.509 15.974", "C -1.752 7.176 16.548", "C -0.883 10.262 16.548", "C -3.990 9.472 16.548", "C 1.359 7.957 16.557", "C 2.665 2.556 16.557", "C -4.870 6.388 16.557", "C 0.459 4.885 16.563", "C -7.080 8.702 16.563", "C 5.774 3.313 16.563", "C 3.571 5.634 16.574", "C 2.243 11.026 16.582", "C -2.654 4.087 16.582", "C -6.214 11.798 16.582", "Si -3.985 9.485 18.445", "Si -1.766 7.175 18.445", "Si -0.875 10.251 18.445", "Si 2.682 2.555 18.458", "Si -4.877 6.403 18.458", "Si 1.349 7.943 18.458", "Si 0.448 4.880 18.459", "Si 5.784 3.307 18.459", "Si -7.080 8.714 18.459", "Si -2.657 4.086 18.465", "Si -6.214 11.800 18.465", "Si 2.245 11.024 18.465", "Si 3.571 5.634 18.471", "C -2.650 10.776 19.035", "C -0.424 8.450 19.035", "C -3.552 7.685 19.035", "C -1.339 5.371 19.054", "C 0.473 11.523 19.054", "C -5.761 10.016 19.054", "C 0.893 3.088 19.064", "C -4.444 4.587 19.064", "C 2.705 9.226 19.064", "C 1.794 6.144 19.081", "C 4.017 3.840 19.081", "C -6.658 6.917 19.081", "C -7.988 12.307 19.092", "Si -3.546 7.731 20.938", "Si -2.613 10.748 20.938", "Si -0.467 8.432 20.938", "Si -5.741 10.021 20.948", "Si -1.353 5.386 20.948", "Si 0.468 11.504 20.948", "Si 0.934 3.042 20.951", "Si -4.425 4.646 20.951", "Si 2.645 9.213 20.951", "Si 4.047 3.822 20.981", "Si 1.764 6.127 20.981", "Si -6.657 6.952 20.981", "Si -7.988 12.307 20.989", "C -2.209 8.970 21.458", "C -1.260 12.028 21.521", "C -0.034 6.620 21.521", "C -5.331 8.262 21.521", "C -4.389 11.300 21.523", "C 0.899 9.693 21.523", "C -3.136 5.917 21.523", "C 2.263 4.311 21.634", "C -6.189 5.163 21.634", "C 3.079 7.427 21.634", "C -0.912 3.600 21.637", "C -9.764 12.778 21.637", "C -7.508 10.533 21.637", "Al -5.061 8.692 23.520", "Al -0.542 6.639 23.520", "Al -1.023 11.580 23.520", "Al -2.055 3.921 23.535", "Al -6.658 11.362 23.535", "Al -9.471 11.628 23.535", "Sc -5.177 3.928 23.545", "Sc -7.916 8.920 23.545", "Sc 0.688 4.052 23.545", "Al -3.393 6.317 23.550", "Al 0.681 9.271 23.550", "Al -3.914 11.323 23.550", "Al -6.547 6.259 23.639", "Al 2.309 6.569 23.639", "Al 3.391 4.073 23.639", "Sc -2.209 8.970 23.655"]}, "notes_on_the_results": {"doubts": ["For the parted cell our DFT code warned of changed_order (in r²SCAN, r²SCAN+rVV10, PBEsol and RPBE) and unconfirmed_state (in RPBE)."]}, "run_times": ["search for the interface's forms with the learned potentials PET-MAD-XS and PET-MAD, 3 runs (168 atoms): 741 to 1,731 s each on 16 vCPUs (Intel Xeon).", "r²SCAN relaxation of a bulk crystal, in our DFT code, 2 runs (4 to 8 atoms): 8 to 9 s each on 8 vCPUs (AMD EPYC).", "r²SCAN relaxation, in our DFT code, 5 runs (164 to 172 atoms): 27 to 50 s each on 16 vCPUs (AMD EPYC).", "r²SCAN relaxation, in our DFT code, 13 runs (168 to 200 atoms): 8 to 21 s each on one H200.", "anneals by molecular dynamics, and relaxations with a learned potential, and not DFT, 2 runs (168 to 184 atoms): 386 to 399 s each on one shared H100.", "r²SCAN single point, in our DFT code, 6 runs (168 to 200 atoms): 7 to 157 s each on one H200.", "search for the second interface's translation with the learned potential PET-MAD (200 atoms): 59 s on 8 vCPUs (AMD EPYC).", "r²SCAN relaxation, in our DFT code (200 atoms): 10 s on one H100.", "r²SCAN single point, in our DFT code (200 atoms): 41 s on one H100.", "r²SCAN+rVV10 relaxation of a bulk crystal, in our DFT code (4 atoms): 8 s on 8 vCPUs (AMD EPYC).", "r²SCAN+rVV10 single point, in our DFT code, 2 runs (200 atoms): 26 to 28 s each on one H200.", "PBEsol relaxation of a bulk crystal, in our DFT code (4 atoms): 8 s on 8 vCPUs (AMD EPYC).", "PBEsol single point, in our DFT code, 2 runs (200 atoms): 16 to 17 s each on one H100.", "RPBE relaxation of a bulk crystal, in our DFT code (4 atoms): 11 s on 8 vCPUs (AMD EPYC).", "RPBE single point, in our DFT code, 3 runs (200 atoms): 16 to 48 s each on one H200.", "r²SCAN+rVV10 single point, in our DFT code (200 atoms): 67 s on one H100.", "PBEsol single point, in our DFT code (200 atoms): 43 s on one H200.", "r²SCAN relaxation, in our DFT code, 4 runs (200 to 278 atoms): 38 to 168 s each on 32 vCPUs (AMD EPYC, Intel Xeon)."]}